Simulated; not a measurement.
{"material": "P3₁21 Te(10-10) on R-3m MgAl₂Se₄(0001)", "family": "junctions of semiconductors and insulators", "design": {"substrate": "MgAl2Se4", "film": "Te", "fit": 1}, "method": "One abrupt interface between two stoichiometric slabs in vacuum, at 0 K, with the film strained to the substrate. Indices are on the axes of each space group's standard setting. Each crystal was relaxed beforehand in r²SCAN+rVV10 in VASP. The learned potential PET-MAD ranked its faces and endings, and with D3 chose the arrangement, and but for magnetic metals and some other magnets set the film's thinning and inner displacements and each slab's far face, which DFT holds as they are. r²SCAN+rVV10 in our DFT code (PAW, 480 eV, dipole correction) relaxed up to 6 Å on each side of the interface, and the same atoms of each slab alone, for up to three pairs of endings. The values are those of the pair with the highest work of separation less the cost of its two cuts, which is the potential's less what the bare slabs gain in DFT. Band edges are those of the unstrained bulk crystals in HSE06, plus any spin–orbit shift from r²SCAN in VASP, lined up by the atoms' potentials in each slab's middle, and followed to the interface along any field there.", "check_against_measurements": {"summary": "The valence offsets were compared with published measurements on 103 pairs, whatever face was measured, and the conduction offsets on 40, many of them derived from measured gaps. They were 0.91 and 0.93 eV off (root mean square). Half of the valence offsets were within 0.38 eV, but 19 missed by over 1 eV, and the worst by 3.9 eV. Sorted afterwards, those with a face that is said to be made neutral by a partly filled plane, or with a warning of a field, did no better than predicting no change, and those with a gap of over 6 eV were about 1.2 eV off. The work and the dipole are unchecked. About a fifth of the library was added after this comparison: most of its magnets, ordered alloys and semimetals, every crystal of over 24 atoms, and those with Pr, Nd or a noble gas.", "properties": {"valence offset": {"bar": "missed, with a mean error in a change of 0.92 eV, against a bar of 0.35 and 1.76 for predicting no change", "least_change_taken_as_resolved": "0.95 eV"}, "conduction offset": {"bar": "missed, with a mean error in a change of 0.70 eV, against a bar of 0.35 and 1.42 for predicting no change", "least_change_taken_as_resolved": "0.95 eV"}}}, "known_limit": "Our DFT code often warns that a k-mesh, which is shifted off Γ, lacks the crystal's symmetry. For 107 bulk crystals with that warning, the HSE06 gaps were within 0.1 eV of VASP's. Its effect on the slabs is untested.", "warnings": ["Nothing tests how far the two crystals would react in time, or whether this interface could be grown. Other faces, endings or oxygen contents can give very different values."], "substrate": {"formula": "MgAl2Se4", "space_group": "R-3m", "lattice_lengths_A": [3.874, 3.874, 38.571], "face": "(0001)", "cells_in_the_ending": 1, "outer_planes_before_relaxing": "Se, Al at 1.1 Å", "on_the_relaxed_bare_face": "each element's outermost atom lies at a depth of 0.0 Å for Se, 1.1 Å for Al and 4.8 Å for Mg", "hse06_gap_eV": 1.96, "r2scan_rvv10_gap_without_spin_orbit_coupling_eV": 1.75, "spin_orbit_coupling_included": true, "bare_ionisation_energy_eV": 5.38, "bare_electron_affinity_eV": 3.42}, "film": {"formula": "Te", "space_group": "P3_121", "lattice_lengths_A": [4.467, 4.467, 5.95], "face": "(10-10)", "cells_in_the_ending": 1, "outer_planes_before_relaxing": "Te, Te at 1.0 Å, Te at 2.1 Å", "note": "The lattice lengths are the unstrained crystal's, and the bare levels the strained film's.", "hse06_gap_eV": 0.41, "r2scan_rvv10_gap_without_spin_orbit_coupling_eV": 0.34, "spin_orbit_coupling_included": true, "bare_ionisation_energy_eV": 4.67, "bare_electron_affinity_eV": 4.26}, "fit": "6 cells of Te(10-10) on 12 of MgAl₂Se₄(0001), with [0001] along [2-1-10], in 156.0 Å² and 276 atoms; the film is strained by +0.1% and −2.3% in the plane and +1.8% along its normal", "values": {"valence_offset_eV": 0.81, "conduction_offset_eV": -0.74, "work_of_separation_J_per_m2": 0.19, "shortest_distance_across_A": 3.61, "interface_dipole_eV": 0.1, "alignment": "straddling (type I), with the lower conduction edge in Te and the higher valence edge in Te"}, "standard_errors": {}, "definitions": {"valence_offset_eV": "The film's valence edge less the substrate's.", "conduction_offset_eV": "The film's conduction edge less the substrate's.", "work_of_separation_J_per_m2": "The energy to part the interface into two relaxed slabs, with the film still strained.", "shortest_distance_across_A": "The shortest distance between an atom of the substrate and one of the film.", "interface_dipole_eV": "How far joining raises the film's levels against the substrate's, from where a common vacuum level puts them."}, "search": ["the learned potential PET-MAD, with D3's dispersion, relaxed 32 placings, and has a work of separation of 0.21 J/m² for this one", "MgAl₂Se₄ ends, before relaxing and in one cell of its face, in Se, Al at 1.1 Å", "Te ends, before relaxing and in one cell of its face, in Te, Te at 1.0 Å, Te at 2.1 Å", "Te is chiral, and the search may have laid it in either hand"], "other_endings": [], "bonding": "shortest distance across 3.61 Å (Te–Se, the film's atom first); contacts within 1.17 times their covalent radii and 0.7 Å of both atoms' shortest: none", "structure": {"cell_A": [[-5.811, -10.065, 0.0], [11.622, -6.71, 0.0], [0.0, 0.0, 61.44]], "symbols": "Se Al Se Mg Se Al Se Se Al Se Mg Se Al Se Se Al Se Mg Se Al Se Se Al Se Mg Se Al Se Se Al Se Mg Se Al Se Se Al Se Mg Se Al Se Se Al Se Mg Se Al Se Se Al Se Mg Se Al Se Se Al Se Mg Se Al Se Se Al Se Mg Se Al Se Se Al Se Mg Se Al Se Se Al Se Mg Se Al Se Se Al Se Mg Se Al Se Se Al Se Mg Se Al Se Se Al Se Mg Se Al Se Se Al Se Mg Se Al Se Se Al Se Mg Se Al Se Se Al Se Mg Se Al Se Se Al Se Mg Se Al Se Se Al Se Mg Se Al Se Se Al Se Mg Se Al Se Se Al Se Mg Se Al Se Se Al Se Mg Se Al Se Se Al Se Mg Se Al Se Te Te Te Te Te Te Te Te Te Te Te Te Te Te Te Te Te Te Te Te Te Te Te Te Te Te Te Te Te Te Te Te Te Te Te Te Te Te Te Te Te Te Te Te Te Te Te Te Te Te Te Te Te Te Te Te Te Te Te Te Te Te Te Te Te Te Te Te Te Te Te Te Te Te Te Te Te Te Te Te Te Te Te Te Te Te Te Te Te Te Te Te Te Te Te Te Te Te Te Te Te Te Te Te Te Te Te Te", "substrate_atoms": 168, "positions_from_the_learned_potential_A": [[0.0, -8.96, 6.89], [-1.93, -7.84, 7.94], [-1.94, -7.83, 10.23], [-0.0, -8.95, 11.66], [-0.0, -6.71, 13.1], [-1.94, -10.07, 15.38], [0.0, -8.95, 16.43], [-0.0, -6.71, 19.75], [-0.0, -8.95, 20.8], [0.0, -8.95, 23.09], [-1.94, -10.07, 24.52], [-1.93, -7.84, 25.95], [-1.93, -7.84, 28.23], [-1.94, -10.07, 29.32], [-1.93, -5.61, 6.89], [7.75, -11.2, 7.94], [7.75, -11.18, 10.23], [-1.94, -5.59, 11.66], [9.69, -10.07, 13.1], [7.75, -13.42, 15.38], [-1.94, -5.59, 16.43], [9.69, -10.07, 19.75], [-1.94, -5.59, 20.8], [-1.94, -5.59, 23.09], [-3.87, -6.71, 24.52], [7.75, -11.19, 25.95], [7.75, -11.19, 28.24], [-3.87, -6.73, 29.27], [5.81, -12.32, 6.89], [3.88, -11.2, 7.94], [3.88, -11.18, 10.23], [5.81, -12.3, 11.66], [5.81, -10.07, 13.1], [3.87, -13.42, 15.38], [5.81, -12.3, 16.43], [5.81, -10.07, 19.75], [5.81, -12.3, 20.8], [5.81, -12.3, 23.09], [3.87, -13.42, 24.52], [3.87, -11.19, 25.96], [3.87, -11.19, 28.25], [3.88, -13.42, 29.32], [3.88, -8.96, 6.89], [1.94, -7.84, 7.94], [1.94, -7.83, 10.23], [3.87, -8.95, 11.66], [3.87, -6.71, 13.1], [1.94, -10.07, 15.38], [3.87, -8.95, 16.43], [3.87, -6.71, 19.75], [3.87, -8.95, 20.8], [3.87, -8.95, 23.09], [1.94, -10.07, 24.52], [1.94, -7.83, 25.96], [1.95, -7.83, 28.24], [1.92, -10.07, 29.29], [1.94, -5.61, 6.89], [0.0, -4.49, 7.94], [0.0, -4.47, 10.23], [1.94, -5.59, 11.66], [1.94, -3.36, 13.1], [-0.0, -6.71, 15.38], [1.94, -5.59, 16.43], [1.94, -3.36, 19.75], [1.94, -5.59, 20.8], [1.94, -5.59, 23.09], [-0.0, -6.71, 24.52], [-0.01, -4.48, 25.94], [-0.02, -4.46, 28.22], [0.0, -6.7, 29.26], [0.0, -2.25, 6.89], [9.69, -7.84, 7.94], [9.69, -7.83, 10.23], [-0.0, -2.24, 11.66], [11.62, -6.71, 13.1], [9.69, -10.07, 15.38], [0.0, -2.24, 16.43], [11.62, -6.71, 19.75], [-0.0, -2.24, 20.8], [0.0, -2.24, 23.09], [-1.94, -3.36, 24.52], [9.68, -7.83, 25.96], [9.68, -7.84, 28.24], [9.68, -10.07, 29.31], [7.75, -8.96, 6.89], [5.81, -7.84, 7.94], [5.81, -7.83, 10.23], [7.75, -8.95, 11.66], [7.75, -6.71, 13.1], [5.81, -10.07, 15.38], [7.75, -8.95, 16.43], [7.75, -6.71, 19.75], [7.75, -8.95, 20.8], [7.75, -8.95, 23.09], [5.81, -10.07, 24.52], [5.81, -7.83, 25.97], [5.82, -7.83, 28.25], [5.81, -10.08, 29.3], [5.81, -5.61, 6.89], [3.88, -4.49, 7.94], [3.88, -4.47, 10.23], [5.81, -5.59, 11.66], [5.81, -3.36, 13.1], [3.87, -6.71, 15.38], [5.81, -5.59, 16.43], [5.81, -3.36, 19.75], [5.81, -5.59, 20.8], [5.81, -5.59, 23.09], [3.87, -6.71, 24.52], [3.88, -4.48, 25.96], [3.88, -4.49, 28.24], [3.89, -6.72, 29.32], [3.88, -2.25, 6.89], [1.94, -1.13, 7.94], [1.94, -1.12, 10.23], [-1.94, -12.3, 11.66], [-1.94, -10.07, 13.1], [1.94, -3.36, 15.38], [-1.94, -12.3, 16.43], [-1.94, -10.07, 19.75], [-1.94, -12.3, 20.8], [-1.94, -12.3, 23.09], [1.94, -3.36, 24.52], [-3.87, -11.18, 25.95], [-3.87, -11.17, 28.23], [1.92, -3.36, 29.24], [-3.87, -8.96, 6.89], [5.81, -14.55, 7.94], [5.81, -14.54, 10.23], [-3.87, -8.95, 11.66], [7.75, -13.42, 13.1], [5.81, -16.78, 15.38], [-3.87, -8.95, 16.43], [7.75, -13.42, 19.75], [-3.87, -8.95, 20.8], [-3.87, -8.95, 23.09], [0.0, 0.0, 24.52], [5.81, -14.54, 25.95], [5.8, -14.53, 28.23], [5.81, -16.77, 29.28], [9.69, -5.61, 6.89], [7.75, -4.49, 7.94], [7.75, -4.47, 10.23], [3.87, -15.66, 11.66], [3.87, -13.42, 13.1], [7.75, -6.71, 15.38], [3.87, -15.66, 16.43], [3.87, -13.42, 19.75], [3.87, -15.66, 20.8], [3.87, -15.66, 23.09], [7.75, -6.71, 24.52], [7.75, -4.48, 25.96], [7.75, -4.48, 28.25], [7.75, -6.72, 29.31], [1.94, -12.32, 6.89], [0.0, -11.2, 7.94], [0.0, -11.18, 10.23], [1.94, -12.3, 11.66], [1.94, -10.07, 13.1], [-0.0, -13.42, 15.38], [1.94, -12.3, 16.43], [1.94, -10.07, 19.75], [1.94, -12.3, 20.8], [1.94, -12.3, 23.09], [5.81, -3.36, 24.52], [-0.0, -11.18, 25.96], [-0.01, -11.18, 28.24], [-0.0, -13.42, 29.3], [-3.21, -7.99, 54.55], [-2.73, -10.56, 53.62], [0.59, -1.29, 52.48], [-1.4, -9.21, 50.54], [-4.71, -9.56, 49.51], [2.44, -2.5, 48.46], [-3.37, -8.09, 46.62], [-2.77, -10.67, 45.58], [0.51, -1.38, 44.52], [-1.44, -9.21, 42.68], [-4.71, -9.56, 41.64], [2.44, -2.5, 40.59], [-3.37, -8.09, 38.74], [-2.77, -10.67, 37.7], [0.53, -1.42, 36.65], [-1.45, -9.33, 34.76], [-4.76, -9.67, 33.6], [2.53, -2.72, 32.71], [-0.31, -2.96, 54.55], [0.18, -5.53, 53.62], [-2.31, -6.32, 52.48], [1.5, -4.18, 50.54], [-1.81, -4.52, 49.51], [-0.46, -7.54, 48.46], [-0.47, -3.06, 46.62], [0.13, -5.64, 45.58], [-2.4, -6.42, 44.52], [1.47, -4.18, 42.68], [-1.81, -4.52, 41.64], [-0.46, -7.54, 40.59], [-0.47, -3.06, 38.74], [0.13, -5.64, 37.7], [-2.39, -6.44, 36.66], [1.46, -4.33, 34.75], [-1.87, -4.63, 33.63], [-0.46, -7.78, 32.65], [4.54, -12.47, 54.55], [5.02, -15.04, 53.62], [8.34, -5.76, 52.48], [6.35, -13.68, 50.54], [3.04, -14.03, 49.51], [10.19, -6.98, 48.46], [4.37, -12.57, 46.62], [4.97, -15.15, 45.58], [8.26, -5.86, 44.52], [6.31, -13.69, 42.68], [3.04, -14.03, 41.64], [10.19, -6.98, 40.59], [4.37, -12.57, 38.74], [4.97, -15.15, 37.7], [8.26, -5.89, 36.65], [6.28, -13.82, 34.76], [2.99, -14.16, 33.59], [10.22, -7.2, 32.65], [7.44, -7.44, 54.55], [7.93, -10.0, 53.62], [5.44, -10.8, 52.48], [9.25, -8.65, 50.54], [5.94, -9.0, 49.51], [7.29, -12.01, 48.46], [7.28, -7.54, 46.62], [7.88, -10.12, 45.58], [5.35, -10.89, 44.52], [9.22, -8.65, 42.68], [5.94, -9.0, 41.64], [7.29, -12.01, 40.59], [7.28, -7.54, 38.74], [7.88, -10.12, 37.7], [5.36, -10.92, 36.65], [9.22, -8.76, 34.75], [5.94, -9.1, 33.64], [7.25, -12.13, 32.73], [0.66, -10.23, 54.55], [1.15, -12.8, 53.62], [4.47, -3.53, 52.48], [2.47, -11.45, 50.54], [-0.84, -11.79, 49.51], [6.32, -4.74, 48.46], [0.5, -10.33, 46.62], [1.1, -12.91, 45.58], [4.38, -3.62, 44.52], [2.44, -11.45, 42.68], [-0.84, -11.79, 41.64], [6.32, -4.74, 40.59], [0.5, -10.33, 38.74], [1.1, -12.91, 37.7], [4.39, -3.64, 36.66], [2.47, -11.58, 34.72], [-0.84, -11.91, 33.67], [6.3, -4.91, 32.67], [3.57, -5.2, 54.55], [4.05, -7.77, 53.62], [1.56, -8.56, 52.48], [5.38, -6.41, 50.54], [2.07, -6.76, 49.51], [3.41, -9.77, 48.46], [3.41, -5.3, 46.62], [4.01, -7.88, 45.58], [1.48, -8.65, 44.52], [5.34, -6.42, 42.68], [2.07, -6.76, 41.64], [3.41, -9.77, 40.59], [3.41, -5.3, 38.74], [4.01, -7.88, 37.7], [1.49, -8.69, 36.65], [5.31, -6.53, 34.74], [2.0, -6.89, 33.58], [3.51, -10.0, 32.64]], "relaxed_positions_A": [[0.0, -8.96, 6.89], [-1.93, -7.84, 7.94], [-1.94, -7.83, 10.23], [0.0, -8.95, 11.66], [0.0, -6.71, 13.1], [-1.94, -10.07, 15.38], [0.0, -8.95, 16.43], [0.0, -6.71, 19.75], [0.0, -8.95, 20.8], [0.0, -8.95, 23.09], [-1.94, -10.07, 24.52], [-1.93, -7.83, 25.95], [-1.94, -7.84, 28.23], [-1.94, -10.07, 29.32], [-1.93, -5.61, 6.89], [7.75, -11.2, 7.94], [7.75, -11.18, 10.23], [-1.94, -5.59, 11.66], [9.69, -10.07, 13.1], [7.75, -13.42, 15.38], [-1.94, -5.59, 16.43], [9.69, -10.07, 19.75], [-1.94, -5.59, 20.8], [-1.94, -5.59, 23.09], [-3.87, -6.71, 24.52], [7.75, -11.18, 25.96], [7.75, -11.19, 28.24], [-3.87, -6.73, 29.27], [5.81, -12.32, 6.89], [3.88, -11.2, 7.94], [3.88, -11.18, 10.23], [5.81, -12.3, 11.66], [5.81, -10.07, 13.1], [3.87, -13.42, 15.38], [5.81, -12.3, 16.43], [5.81, -10.07, 19.75], [5.81, -12.3, 20.8], [5.81, -12.3, 23.09], [3.87, -13.42, 24.52], [3.87, -11.18, 25.97], [3.87, -11.19, 28.26], [3.88, -13.42, 29.32], [3.88, -8.96, 6.89], [1.94, -7.84, 7.94], [1.94, -7.83, 10.23], [3.87, -8.95, 11.66], [3.87, -6.71, 13.1], [1.94, -10.07, 15.38], [3.87, -8.95, 16.43], [3.87, -6.71, 19.75], [3.87, -8.95, 20.8], [3.87, -8.95, 23.09], [1.94, -10.07, 24.52], [1.94, -7.83, 25.96], [1.95, -7.82, 28.24], [1.92, -10.06, 29.29], [1.94, -5.61, 6.89], [0.0, -4.49, 7.94], [0.0, -4.47, 10.23], [1.94, -5.59, 11.66], [1.94, -3.36, 13.1], [0.0, -6.71, 15.38], [1.94, -5.59, 16.43], [1.94, -3.36, 19.75], [1.94, -5.59, 20.8], [1.94, -5.59, 23.09], [0.0, -6.71, 24.52], [-0.01, -4.47, 25.93], [-0.02, -4.46, 28.21], [0.0, -6.7, 29.27], [0.0, -2.25, 6.89], [9.69, -7.84, 7.94], [9.69, -7.83, 10.23], [0.0, -2.24, 11.66], [11.62, -6.71, 13.1], [9.69, -10.07, 15.38], [0.0, -2.24, 16.43], [11.62, -6.71, 19.75], [0.0, -2.24, 20.8], [0.0, -2.24, 23.09], [-1.94, -3.36, 24.52], [9.69, -7.83, 25.96], [9.68, -7.83, 28.25], [9.68, -10.07, 29.31], [7.75, -8.96, 6.89], [5.81, -7.84, 7.94], [5.81, -7.83, 10.23], [7.75, -8.95, 11.66], [7.75, -6.71, 13.1], [5.81, -10.07, 15.38], [7.75, -8.95, 16.43], [7.75, -6.71, 19.75], [7.75, -8.95, 20.8], [7.75, -8.95, 23.09], [5.81, -10.07, 24.52], [5.81, -7.83, 25.97], [5.82, -7.83, 28.26], [5.82, -10.07, 29.31], [5.81, -5.61, 6.89], [3.88, -4.49, 7.94], [3.88, -4.47, 10.23], [5.81, -5.59, 11.66], [5.81, -3.36, 13.1], [3.87, -6.71, 15.38], [5.81, -5.59, 16.43], [5.81, -3.36, 19.75], [5.81, -5.59, 20.8], [5.81, -5.59, 23.09], [3.87, -6.71, 24.52], [3.88, -4.48, 25.96], [3.88, -4.49, 28.24], [3.88, -6.71, 29.32], [3.88, -2.25, 6.89], [1.94, -1.13, 7.94], [1.94, -1.12, 10.23], [-1.94, -12.3, 11.66], [-1.94, -10.07, 13.1], [1.94, -3.36, 15.38], [-1.94, -12.3, 16.43], [-1.94, -10.07, 19.75], [-1.94, -12.3, 20.8], [-1.94, -12.3, 23.09], [1.94, -3.36, 24.52], [-3.87, -11.18, 25.95], [-3.87, -11.17, 28.23], [1.92, -3.36, 29.24], [-3.87, -8.96, 6.89], [5.81, -14.55, 7.94], [5.81, -14.54, 10.23], [-3.87, -8.95, 11.66], [7.75, -13.42, 13.1], [5.81, -16.78, 15.38], [-3.87, -8.95, 16.43], [7.75, -13.42, 19.75], [-3.87, -8.95, 20.8], [-3.87, -8.95, 23.09], [0.0, 0.0, 24.52], [5.81, -14.54, 25.95], [5.81, -14.53, 28.23], [5.82, -16.77, 29.28], [9.69, -5.61, 6.89], [7.75, -4.49, 7.94], [7.75, -4.47, 10.23], [3.87, -15.66, 11.66], [3.87, -13.42, 13.1], [7.75, -6.71, 15.38], [3.87, -15.66, 16.43], [3.87, -13.42, 19.75], [3.87, -15.66, 20.8], [3.87, -15.66, 23.09], [7.75, -6.71, 24.52], [7.75, -4.47, 25.97], [7.76, -4.48, 28.25], [7.76, -6.72, 29.31], [1.94, -12.32, 6.89], [0.0, -11.2, 7.94], [0.0, -11.18, 10.23], [1.94, -12.3, 11.66], [1.94, -10.07, 13.1], [0.0, -13.42, 15.38], [1.94, -12.3, 16.43], [1.94, -10.07, 19.75], [1.94, -12.3, 20.8], [1.94, -12.3, 23.09], [5.81, -3.36, 24.52], [-0.0, -11.18, 25.95], [-0.01, -11.18, 28.24], [-0.0, -13.41, 29.3], [-3.21, -8.04, 54.51], [-2.73, -10.6, 53.58], [0.59, -1.33, 52.44], [-1.4, -9.25, 50.5], [-4.71, -9.6, 49.47], [2.44, -2.54, 48.42], [-3.38, -8.14, 46.57], [-2.78, -10.72, 45.54], [0.5, -1.43, 44.48], [-1.44, -9.25, 42.64], [-4.71, -9.6, 41.6], [2.44, -2.54, 40.55], [-3.38, -8.14, 38.7], [-2.78, -10.72, 37.66], [0.51, -1.45, 36.62], [-1.45, -9.33, 34.77], [-4.73, -9.66, 33.63], [2.52, -2.69, 32.74], [-0.31, -3.0, 54.51], [0.18, -5.57, 53.58], [-2.31, -6.36, 52.44], [1.5, -4.22, 50.5], [-1.81, -4.56, 49.47], [-0.46, -7.58, 48.42], [-0.47, -3.1, 46.57], [0.13, -5.68, 45.54], [-2.4, -6.46, 44.48], [1.47, -4.22, 42.64], [-1.81, -4.56, 41.6], [-0.46, -7.58, 40.55], [-0.47, -3.1, 38.7], [0.13, -5.68, 37.66], [-2.4, -6.47, 36.63], [1.46, -4.32, 34.74], [-1.83, -4.62, 33.67], [-0.47, -7.76, 32.68], [4.53, -12.51, 54.51], [5.02, -15.08, 53.58], [8.34, -5.8, 52.44], [6.34, -13.72, 50.5], [3.03, -14.07, 49.47], [10.19, -7.02, 48.42], [4.37, -12.61, 46.57], [4.97, -15.19, 45.54], [8.25, -5.9, 44.48], [6.31, -13.73, 42.64], [3.03, -14.07, 41.6], [10.19, -7.02, 40.55], [4.37, -12.61, 38.7], [4.97, -15.19, 37.66], [8.25, -5.92, 36.62], [6.28, -13.82, 34.76], [3.0, -14.15, 33.63], [10.22, -7.19, 32.68], [7.44, -7.48, 54.51], [7.92, -10.04, 53.58], [5.43, -10.84, 52.44], [9.25, -8.69, 50.5], [5.94, -9.04, 49.47], [7.28, -12.05, 48.42], [7.28, -7.58, 46.57], [7.88, -10.16, 45.54], [5.35, -10.93, 44.48], [9.21, -8.7, 42.64], [5.94, -9.04, 41.6], [7.28, -12.05, 40.55], [7.28, -7.58, 38.7], [7.88, -10.16, 37.66], [5.35, -10.95, 36.62], [9.22, -8.77, 34.76], [5.96, -9.09, 33.68], [7.26, -12.12, 32.77], [0.66, -10.27, 54.51], [1.14, -12.84, 53.58], [4.46, -3.57, 52.44], [2.47, -11.49, 50.5], [-0.84, -11.83, 49.47], [6.32, -4.78, 48.42], [0.5, -10.37, 46.57], [1.1, -12.95, 45.54], [4.38, -3.66, 44.48], [2.43, -11.49, 42.64], [-0.84, -11.83, 41.6], [6.32, -4.78, 40.55], [0.5, -10.37, 38.7], [1.1, -12.95, 37.66], [4.38, -3.68, 36.63], [2.46, -11.58, 34.72], [-0.82, -11.89, 33.7], [6.29, -4.9, 32.7], [3.57, -5.24, 54.51], [4.05, -7.81, 53.58], [1.56, -8.6, 52.44], [5.38, -6.45, 50.5], [2.07, -6.8, 49.47], [3.41, -9.81, 48.42], [3.4, -5.34, 46.57], [4.0, -7.92, 45.54], [1.47, -8.69, 44.48], [5.34, -6.46, 42.64], [2.07, -6.8, 41.6], [3.41, -9.81, 40.55], [3.4, -5.34, 38.7], [4.0, -7.92, 37.66], [1.48, -8.72, 36.62], [5.31, -6.53, 34.74], [2.02, -6.87, 33.61], [3.51, -9.98, 32.68]], "largest_force_eV_per_A": 0.024}, "run_times": ["structure search with the learned potential PET-MAD and D3 (276 atoms): 501 s on 16 vCPUs (AMD EPYC).", "r²SCAN+rVV10 potentials and edges of a bulk crystal in our DFT code, 2 runs (3 to 7 atoms): 4 to 10 s each on 16 vCPUs (AMD EPYC).", "HSE06 band edges of a bulk crystal in our DFT code, 2 runs (3 to 7 atoms): 7 to 10 s each on 16 vCPUs (AMD EPYC).", "r²SCAN+rVV10 relaxation of a slab in our DFT code, 3 runs (108 to 276 atoms): 199 to 1,400 s each on 16 vCPUs (Intel Xeon).", "r²SCAN+rVV10 single point of a slab in our DFT code, 3 runs (108 to 276 atoms): 101 to 1,052 s each on 16 vCPUs (Intel Xeon)."]}